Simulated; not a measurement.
{"series": "N replaced by 3 X (3.2 per nm², or 1/2 for each (1×1) cell of the unreconstructed face), on bare AlN(10-10)", "what_changes": "the halogen X", "about": "These values are gathered from the members' own records, and the series may have further members that aren't given here. A pair of members is compared in the methods that have both. The methods disagree on it if two put it in opposite orders, each by more than any stated margin, and it's otherwise too close to tell if one is within that margin. Signs are counted likewise. A percentage is null where the mean size is within the margin. Agreement between methods doesn't show that they're right.", "quantities": [{"quantity": "the mean energy of N(surface) + 3 HX(g) → 3 X(surface) + NH₃(g), in eV", "methods_and_checks": ["r²SCAN+rVV10, on the lowest structures that a search on learned potentials and DFT's relaxations found. A mean or a change counts from the starting surface. RPBE, rev-vdW-DF2 and HSE06 are single points on the r²SCAN+rVV10 structures and lattice, and of those only rev-vdW-DF2 has dispersion. The cell keeps the untreated lattice, so a modified layer can be strained. Energies have no zero-point, thermal or spin–orbit terms, and none is a barrier. These values haven't been checked against measurements."], "members": [{"member": "F", "note": "The added atoms lie on the surface, and break none of its back bonds. New bonds among the surface's own atoms: 3 Al–N.", "r²SCAN+rVV10": -6.21, "RPBE": -5.37, "rev-vdW-DF2": -5.7, "HSE06": -5.72}, {"member": "Cl", "note": "Back bonds broken in the cell, besides those of the atoms that were exchanged: 0. Added atoms that lie beneath a neighbour: 0. Atoms other than H, N, O, S and halogens that lie over 1.2 Å from the starting places that they best match: 1 Al (up to 1.3 Å). New bonds among the surface's own atoms: 3 Al–N.", "r²SCAN+rVV10": -4.35, "RPBE": -3.05, "rev-vdW-DF2": -3.98, "HSE06": -3.76}, {"member": "Br", "note": "Back bonds broken in the cell, besides those of the atoms that were exchanged: 1. Added atoms that lie beneath a neighbour: 1. Atoms other than H, N, O, S and halogens that lie over 1.2 Å from the starting places that they best match: 1 Al (up to 5.6 Å; 1 lifted by over 1.5 Å, and at most 2.8). New bonds among the surface's own atoms: 3 Al–N.", "r²SCAN+rVV10": -3.93, "RPBE": -2.62, "rev-vdW-DF2": -3.56, "HSE06": -3.36}], "agreement": {"margin": 0.03, "all methods": {"on_each_member's_sign": {"agree": 3, "disagree": 0}, "on_each_pair's_order": {"agree": 3, "disagree": 0}}, "RPBE against r²SCAN+rVV10": {"on_each_member's_sign": {"agree": 3, "disagree": 0}, "on_each_pair's_order": {"agree": 3, "disagree": 0}, "mean_difference": 1.15, "mean_absolute_difference_as_percent_of_the_mean_size": 23.8, "mean_absolute_difference_in_changes_between_members_as_percent_of_their_mean_size": 20.6}, "rev-vdW-DF2 against r²SCAN+rVV10": {"on_each_member's_sign": {"agree": 3, "disagree": 0}, "on_each_pair's_order": {"agree": 3, "disagree": 0}, "mean_difference": 0.417, "mean_absolute_difference_as_percent_of_the_mean_size": 8.6, "mean_absolute_difference_in_changes_between_members_as_percent_of_their_mean_size": 6.1}, "HSE06 against r²SCAN+rVV10": {"on_each_member's_sign": {"agree": 3, "disagree": 0}, "on_each_pair's_order": {"agree": 3, "disagree": 0}, "mean_difference": 0.55, "mean_absolute_difference_as_percent_of_the_mean_size": 11.4, "mean_absolute_difference_in_changes_between_members_as_percent_of_their_mean_size": 4.4}}}, {"quantity": "the rise of the vacuum level over the slab's inside, in eV", "methods_and_checks": [{"for": ["F"], "about": "r²SCAN+rVV10, on the lowest structures that a search on learned potentials and DFT's relaxations found. A mean or a change counts from the starting surface. RPBE, rev-vdW-DF2 and HSE06 are single points on the r²SCAN+rVV10 structures and lattice, and of those only rev-vdW-DF2 has dispersion. The cell keeps the untreated lattice, so a modified layer can be strained. Energies have no zero-point, thermal or spin–orbit terms, and none is a barrier. These values haven't been checked against measurements."}, {"for": ["Cl", "Br"], "about": "r²SCAN+rVV10, on the lowest structures that a search on learned potentials and DFT's relaxations found. A mean or a change counts from the starting surface. RPBE, rev-vdW-DF2 and HSE06 are single points on the r²SCAN+rVV10 structures and lattice, and of those only rev-vdW-DF2 has dispersion. The cell keeps the untreated lattice, so a modified layer can be strained. Energies have no zero-point, thermal or spin–orbit terms, and none is a barrier. These values haven't been checked against measurements. A rebuilt layer's shift of levels depends on the structure that its search ended in, which all the methods share. In 76 such layers a second search moved it by a mean 22% (0.24 eV) in r²SCAN+rVV10, and by up to 2 eV, with a change of sign. It moved 78 plain overlayers' shifts by a mean 4%, and seven of those by 0.05 to 0.5 eV."}], "members": [{"member": "F", "r²SCAN+rVV10": 3.55, "RPBE": 3.47, "rev-vdW-DF2": 3.38, "HSE06": 3.76}, {"member": "Cl", "r²SCAN+rVV10": 1.82, "RPBE": 1.79, "rev-vdW-DF2": 1.68, "HSE06": 1.96}, {"member": "Br", "r²SCAN+rVV10": 1.12, "RPBE": 1.07, "rev-vdW-DF2": 0.97, "HSE06": 1.22}], "agreement": {"margin": 0.03, "all methods": {"on_each_member's_sign": {"agree": 3, "disagree": 0}, "on_each_pair's_order": {"agree": 3, "disagree": 0}}, "RPBE against r²SCAN+rVV10": {"on_each_member's_sign": {"agree": 3, "disagree": 0}, "on_each_pair's_order": {"agree": 3, "disagree": 0}, "mean_difference": -0.0533, "mean_absolute_difference_as_percent_of_the_mean_size": 2.5, "mean_absolute_difference_in_changes_between_members_as_percent_of_their_mean_size": 2.1}, "rev-vdW-DF2 against r²SCAN+rVV10": {"on_each_member's_sign": {"agree": 3, "disagree": 0}, "on_each_pair's_order": {"agree": 3, "disagree": 0}, "mean_difference": -0.153, "mean_absolute_difference_as_percent_of_the_mean_size": 7.1, "mean_absolute_difference_in_changes_between_members_as_percent_of_their_mean_size": 1.2}, "HSE06 against r²SCAN+rVV10": {"on_each_member's_sign": {"agree": 3, "disagree": 0}, "on_each_pair's_order": {"agree": 3, "disagree": 0}, "mean_difference": 0.15, "mean_absolute_difference_as_percent_of_the_mean_size": 6.9, "mean_absolute_difference_in_changes_between_members_as_percent_of_their_mean_size": 4.5}}}, {"quantity": "the energy to take off AlX₃(g), in eV", "methods_and_checks": ["r²SCAN+rVV10. Each value is one local removal from the lowest structure that a search found, with ligands from within 5 Å. What stays behind was only relaxed, so a value is an upper bound, and can jump by several eV between members with the atom that was within reach and how well its hole heals. All the methods share those structures, so their agreement doesn't make such a jump a trend in etching. None has been checked against a measurement. RPBE, rev-vdW-DF2 and HSE06 are single points on the r²SCAN+rVV10 structures and lattice, and of those only rev-vdW-DF2 has dispersion. The cell keeps the untreated lattice, so a modified layer can be strained. Energies have no zero-point, thermal or spin–orbit terms, and none is a barrier."], "members": [{"member": "F", "note": "Bonds cut: 3 Al–N and 4 Al–F. It had 1 of its 3 ligands, but by the net change it left 1 of those behind, and took 3 from other atoms.", "r²SCAN+rVV10": 6.71, "RPBE": 5.22, "rev-vdW-DF2": 6.07, "HSE06": 6.06}, {"member": "Cl", "note": "Bonds cut: 2 Al–N and 6 Al–Cl. It had 2 of its 3 ligands, but by the net change it left 1 of those behind, and took 2 from other atoms.", "r²SCAN+rVV10": 3.62, "RPBE": 1.14, "rev-vdW-DF2": 3.24, "HSE06": 2.59}, {"member": "Br", "note": "Bonds cut: 1 Al–N and 3 Al–Br. It had 3 of its 3 ligands, but by the net change it left 1 of those behind, and took 1 from other atoms.", "r²SCAN+rVV10": 2.92, "RPBE": 0.95, "rev-vdW-DF2": 2.63, "HSE06": 1.97}], "agreement": {"margin": 0.03, "all methods": {"on_each_member's_sign": {"agree": 3, "disagree": 0}, "on_each_pair's_order": {"agree": 3, "disagree": 0}}, "RPBE against r²SCAN+rVV10": {"on_each_member's_sign": {"agree": 3, "disagree": 0}, "on_each_pair's_order": {"agree": 3, "disagree": 0}, "mean_difference": -1.98, "mean_absolute_difference_as_percent_of_the_mean_size": 44.8, "mean_absolute_difference_in_changes_between_members_as_percent_of_their_mean_size": 26.1}, "rev-vdW-DF2 against r²SCAN+rVV10": {"on_each_member's_sign": {"agree": 3, "disagree": 0}, "on_each_pair's_order": {"agree": 3, "disagree": 0}, "mean_difference": -0.437, "mean_absolute_difference_as_percent_of_the_mean_size": 9.9, "mean_absolute_difference_in_changes_between_members_as_percent_of_their_mean_size": 9.2}, "HSE06 against r²SCAN+rVV10": {"on_each_member's_sign": {"agree": 3, "disagree": 0}, "on_each_pair's_order": {"agree": 3, "disagree": 0}, "mean_difference": -0.877, "mean_absolute_difference_as_percent_of_the_mean_size": 19.8, "mean_absolute_difference_in_changes_between_members_as_percent_of_their_mean_size": 10.0}}}]}